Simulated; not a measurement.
{"property": "how strain changes a point defect's energies", "host": "zinc-blende ZnSe", "formula": "ZnSe", "defect": "Cl on a site of Se paired with an interstitial H", "symbol": "Cl_Se–H_i", "method": "Plane-wave PAW DFT, in a supercell of 256 sites with one k-point away from Γ, Gaussian smearing of 0.01 eV and no symmetry, at 0 K and without vibrations, dispersion or spin–orbit coupling. Each charge starts from its own lowest site, structure and spin, which a search of many sites, rebonded shapes and random moves had found in r²SCAN and HSE06, without strain and with an older build. HSE06 relaxed the atoms to 0.005 eV/Å without strain, and to 0.01 at each strain of the series. DD-r²SCAN and r²SCAN each moved the atoms again, without strain. Each method has its own lattice and elastic constants, and its cutoff's middle is 510 eV in HSE06, 570 eV in DD-r²SCAN and 570 eV in r²SCAN. DD-r²SCAN is a dielectric-dependent global hybrid on r²SCAN, whose 15.6% of exact exchange is the inverse of r²SCAN's optical permittivity. G₀W₀ gives only the slope of the host's gap, on r²SCAN's orbitals and lattice and among 6×6×6 k-points. Each relaxed cell was searched for lower electronic states. A strained one starts from the unstrained structure and magnetic order, so another form may come lower under strain. Dipoles come from the stress less the perfect supercell's, averaged over the defect's own symmetry.", "known_error": "Against measurements, and as a share of their mean size, HSE06 missed the volumes of 12 dopants in Si, Ge, GaAs and diamond by 20% on average, the pressure shifts of 16 levels in Si, Ge, GaAs and InP by 19%, and the traceless dipoles of 6 defects in Si and diamond by 26%, with every clear sign right. Most of those levels' shifts are largely the band's own. No other host was checked, and so no oxide or nitride.", "definitions": "Strain and stress are positive in tension. The conventional cell's a lies along x and its b in the plane of x and y, and tensors are listed as xx, yy, zz, yz, xz and xy. The elastic dipole is minus the formation energy's slope in the strain, with the atoms' chemical potentials fixed. The relaxation volume is that energy's slope in the pressure, where 1 Å³ is 6.24 meV/GPa. It's the crystal's change of volume at a fixed number of sites. An atom's listed neighbours are only its nearest, and may leave out bonds that are over about a tenth longer. Under biaxial strain the crystal is a film on the named plane with a free face, and under uniaxial stress a bar along the named direction with free sides, both by linear elasticity. Slopes are for the printed orientation under each equivalent plane or direction. The series takes at each sign the one that lowers the energy most, as if the defect could turn.", "notes": ["By the search it can also take the charge +2, at which it wasn't strained."], "host_crystal": {"space_group": "F-43m", "a_b_c_Å": {"HSE06": [5.701, 5.701, 5.701], "DD-r²SCAN": [5.664, 5.664, 5.664], "r²SCAN": [5.667, 5.667, 5.667]}, "volume_per_atom_Å3": {"HSE06": 23.16, "DD-r²SCAN": 22.71, "r²SCAN": 22.74}, "bulk_modulus_GPa": {"HSE06": 62, "DD-r²SCAN": 67, "r²SCAN": 65}, "elastic_constants_in_HSE06_GPa": {"C11": 87, "C12": 50, "C44": 40}, "band_gap_eV": {"HSE06": 2.34, "DD-r²SCAN": 2.82, "r²SCAN": 1.88}, "gap_under_pressure_meV_per_GPa": {"HSE06": 72.2, "DD-r²SCAN": 69.9, "r²SCAN": 65.7, "G₀W₀": 77.5}}, "states": [{"charge": 0, "net_spin_μB": 0, "structure_in_HSE06": {"point_group_within_0.04_Å": "mm2", "in_words": "One Cl has 2 Zn at 2.37 Å and 1 H at 2.62 Å, and lies 0.73 Å from a site of Se, which in the perfect crystal has 4 neighbours at a mean 2.47 Å. One H lies between the sites, with 2 Zn at 1.71 Å. The host's other largest moves are Zn by 0.42 Å, Zn by 0.42 Å, Zn by 0.31 Å and Zn by 0.31 Å.", "nearest_atoms_Å": ["Cl 0.00 0.00 -1.31", "H 0.00 0.00 1.31", "Zn -1.21 1.21 1.14", "Zn 1.21 -1.20 1.14", "Zn -1.53 -1.53 -2.27", "Zn 1.53 1.53 -2.27"]}, "Bader_charges_and_volumes_in_HSE06": "Cl -0.69 e and 27.8 Å³; H -0.44 e and 8.1 Å³; the perfect host's Se -0.86 e and 31.6 Å³; the perfect host's Zn +0.86 e and 14.7 Å³", "elastic_dipole_eV": {"HSE06": [0.6, 0.6, 4.9, 0.0, 0.0, 2.9], "DD-r²SCAN": [0.5, 0.5, 4.8, 0.0, 0.0, 3.0], "r²SCAN": [0.5, 0.5, 4.7, 0.0, 0.0, 2.9]}, "relaxation_volume_Å3": {"HSE06": 5.3, "DD-r²SCAN": 4.7, "r²SCAN": 4.6}, "slopes_of_the_formation_energy": {"meV_per_%_of_biaxial_strain": {"(0 0 1)": {"HSE06": 45, "DD-r²SCAN": 47, "r²SCAN": 46}, "(0 1 0), (1 0 0)": {"HSE06": -48, "DD-r²SCAN": -47, "r²SCAN": -46}}, "meV_per_%_of_strain_under_uniaxial_stress": {"[1 1 0]": {"HSE06": -6, "DD-r²SCAN": -6, "r²SCAN": -6}, "[1 -1 0]": {"HSE06": 51, "DD-r²SCAN": 53, "r²SCAN": 52}, "[1 0 -1], [0 1 1], [0 1 -1], [1 0 1]": {"HSE06": -24, "DD-r²SCAN": -24, "r²SCAN": -23}}}}], "agreement_of_the_methods": "Each of the defect's volumes and slopes has 3 methods. Of the 5 that aren't close to zero, they agree on every sign, and their range is a median 4% of the largest size.", "series_in_HSE06": {"hydrostatic_pressure": {"volume_change_%": [-1.5, 0.0, 1.5], "pressure_GPa": [0.97, 0.0, -0.9], "band_gap_eV": [2.406, 2.338, 2.271], "charge_0": {"change_in_formation_energy_meV": [29, 0, -32], "mean_distance_from_Cl_to_its_2_nearest_Zn_Å": [2.368, 2.372, 2.377], "mean_distance_from_H_to_its_2_nearest_Zn_Å": [1.705, 1.712, 1.719]}}, "biaxial_strain_on_(0 0 1)_unless_another_is_named": {"strain_%": [-2.0, -1.0, 0.0, 1.0, 2.0], "stress_GPa": [-1.69, -0.82, 0.0, 0.77, 1.49], "volume_change_per_unit_strain": 0.85, "band_gap_eV": [2.35, 2.347, 2.338, 2.248, 2.16], "charge_0": {"plane": ["(0 0 1)", "(0 0 1)", null, "(0 1 0)", "(0 1 0)"], "change_in_formation_energy_meV": [-105, -48, 0, -49, -98], "mean_distance_from_Cl_to_its_2_nearest_Zn_Å": [2.341, 2.357, 2.372, 2.369, 2.366], "mean_distance_from_H_to_its_2_nearest_Zn_Å": [1.693, 1.702, 1.712, 1.713, 1.716]}}, "uniaxial_stress_along_[1 1 0]_unless_another_is_named": {"strain_%": [-1.0, 0.0, 1.0], "stress_GPa": [-0.81, 0.0, 0.78], "volume_change_per_unit_strain": 0.43, "band_gap_eV": [2.311, 2.338, 2.292], "charge_0": {"direction": ["[1 -1 0]", null, "[1 0 -1]"], "change_in_formation_energy_meV": [-53, 0, -29], "mean_distance_from_Cl_to_its_2_nearest_Zn_Å": [2.368, 2.372, 2.374], "mean_distance_from_H_to_its_2_nearest_Zn_Å": [1.704, 1.712, 1.712]}}}, "run_times": ["HSE06 relaxation and search for lower states of the perfect supercell, in the DFT code (256 atoms): 128 s on one H200.", "HSE06 relaxation and search for lower states, in the DFT code (257 atoms): 143 s on one H100.", "HSE06 relaxations and searches for lower states under strain of the perfect supercell, in the DFT code, 5 runs (256 atoms): 233 to 467 s each on one H200.", "HSE06 relaxations and searches for lower states under strain, in the DFT code (257 atoms): 1,132 s on one H100.", "DD-r²SCAN relaxation and search for lower states of the perfect supercell, in the DFT code (256 atoms): 177 s on one H200.", "DD-r²SCAN relaxation and search for lower states, in the DFT code (257 atoms): 211 s on one H100.", "r²SCAN relaxation and search for lower states of the perfect supercell, in the DFT code (256 atoms): 510 s on 32 vCPUs (Intel Xeon).", "r²SCAN relaxation and search for lower states, in the DFT code (257 atoms): 883 s on 32 vCPUs (AMD EPYC 9755)."]}